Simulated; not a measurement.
{"material": "P6/mmm NbB₂(10-11) on R-3m Bi₂Te₃(0001)", "family": "metals on semiconductors and insulators", "design": {"substrate": "Bi2Te3", "film": "NbB2", "fit": 1}, "method": "One abrupt interface between two stoichiometric slabs in vacuum, at 0 K, with the film strained to the substrate. Indices are on the axes of each space group's standard setting. Each crystal was relaxed beforehand in r²SCAN+rVV10 in VASP. The learned potential PET-MAD ranked its faces and endings, and with D3 chose the arrangement, and but for magnetic metals and some other magnets set the film's thinning and inner displacements and each slab's far face, which DFT holds as they are. r²SCAN+rVV10 in our DFT code (PAW, 480 eV, dipole correction) relaxed up to 6 Å on each side of the interface, and the same atoms of each slab alone, for up to three pairs of endings. The values are those of the pair with the highest work of separation less the cost of its two cuts, which is the potential's less what the bare slabs gain in DFT. Band edges are those of the unstrained bulk crystals in HSE06, plus any spin–orbit shift, lined up by the atoms' potentials in each slab's middle, and followed to the interface along any field there. The spin–orbit shifts of Bi₂Te₃ are HSE06's own, on that build. They're how far the whole zone's edges move, against the mean potential, when the coupling is turned on.", "check_against_measurements": {"summary": "The barriers were compared with published measurements on 249 pairs, whatever face was measured and with a pair's two barriers related by its measured gap, and were 0.45 eV off for electrons and 0.53 for holes (root mean square), with the largest misses on wide gaps. Their differences between two substrates under one metal beat predicting none, though for electrons only narrowly without the gaps of over 5 eV, but those between two metals on one substrate didn't: they were 0.44 eV off against 0.38, though 70% of those measured at 0.2 eV or more had the right sign. The works were compared with those of 62 pairs, mostly from liquid drops on ceramics or glass and then raised by 28% (the median by which the solid metals' calculated surface energies exceed their liquids' measured surface tensions), and were 0.76 J/m² too high on average, most of all on nitrides, SiC and diamond, and their differences were worse than predicting none (1.04 against 0.54 J/m²). The dipole is unchecked. Where two metals' barriers were calculated to differ by 0.65 eV or more, the measured difference was typically a third of that, so a ranking of metals is the calculation's, and may not hold in real contacts. The 25 electron barriers that were calculated at 0.6 eV or less, with 1.5 eV or more for holes, were 0.5 eV too low on average. About a fifth of the library was added after this comparison: most of its magnets, ordered alloys and semimetals, every crystal of over 24 atoms, and those with Pr, Nd or a noble gas. Eleven electron barriers with those metals, seven of them Cr's, were then 0.77 eV off, or 0.43 without Cr on BN, which was 2.2 eV too low. Three more were stopped unfinished.", "properties": {"electron barrier": {"bar": "missed, with an error in a change of substrate of 0.63 eV, against a bar of 0.40 and 1.31 for predicting no change", "least_change_taken_as_resolved": "0.65 eV"}, "hole barrier": {"bar": "missed, with an error in a change of substrate of 0.80 eV, against a bar of 0.40 and 1.71 for predicting no change", "least_change_taken_as_resolved": "0.8 eV"}}, "failed": {"a barrier's change between two metals on one substrate": "an error of 0.44 eV, against a bar of 0.40 and 0.38 for predicting no change", "work of separation": "an error in a change of 1.04 J/m², against a bar of 0.45 and 0.54 for predicting no change"}}, "known_limit": "Against measurements of liquid metals on crystals with a gap, this method's works of separation did worse than predicting no change. They are those of ideal, clean faces, and can be many times the measured ones, above all on diamond, SiC and nitrides. Our DFT code often warns that a k-mesh, which is shifted off Γ, lacks the crystal's symmetry. For 107 bulk crystals with that warning, the HSE06 gaps were within 0.1 eV of VASP's. Its effect on the slabs is untested.", "warnings": ["Nothing tests how far the two crystals would react in time, or whether this interface could be grown. Other faces, endings or oxygen contents can give very different values."], "caution": "Some of these results are doubtful; see the notes after them.", "substrate": {"formula": "Bi2Te3", "space_group": "R-3m", "lattice_lengths_A": [4.393, 4.393, 31.582], "face": "(0001)", "cells_in_the_ending": 1, "outer_planes_before_relaxing": "Te, Bi at 1.7 Å", "on_the_relaxed_bare_face": "each element's outermost atom lies at a depth of 0.0 Å for Te and 1.7 Å for Bi", "hse06_gap_eV": 0.08, "r2scan_rvv10_gap_without_spin_orbit_coupling_eV": 0.72, "spin_orbit_coupling_included": true, "bare_ionisation_energy_eV": 5.3, "bare_electron_affinity_eV": 5.21}, "film": {"formula": "NbB2", "space_group": "P6/mmm", "lattice_lengths_A": [3.098, 3.098, 3.32], "face": "(10-11)", "cells_in_the_ending": 1, "outer_planes_before_relaxing": "B, Nb at 0.3 Å, B at 0.7 Å, B at 2.1 Å", "on_the_relaxed_bare_face": "each element's outermost atom lies at a depth of 0.0 Å for B and 0.4 Å for Nb", "note": "The lattice lengths are the unstrained crystal's, and the bare levels the strained film's.", "bare_work_function_eV": 4.42}, "fit": "5 cells of NbB₂(10-11) on 4 of Bi₂Te₃(0001), with [4-51-3] along [1-210], in 66.9 Å² and 150 atoms; the film is strained by +2.9% and −1.8% in the plane and +0.2% along its normal", "values": {"electron_barrier_eV": null, "hole_barrier_eV": null, "work_of_separation_J_per_m2": 0.65, "shortest_distance_across_A": 2.42, "interface_dipole_eV": null}, "standard_errors": {"electron_barrier_eV": null, "hole_barrier_eV": null, "interface_dipole_eV": null}, "definitions": {"electron_barrier_eV": "The substrate's conduction edge less the Fermi level.", "hole_barrier_eV": "The Fermi level less the substrate's valence edge.", "work_of_separation_J_per_m2": "The energy to part the interface into two relaxed slabs, with the film still strained.", "shortest_distance_across_A": "The shortest distance between an atom of the substrate and one of the film.", "interface_dipole_eV": "How far joining raises the film's levels against the substrate's, from where a common vacuum level puts them.", "standard_errors": "Rough allowances for tied endings, a field in a slab, charge in r²SCAN's bands or a semimetal's gap on the k-mesh. They aren't statistical, and leave out the method's own error."}, "search": ["the learned potential PET-MAD, with D3's dispersion, relaxed 32 placings, and has a work of separation of 0.83 J/m² for this one", "Bi₂Te₃ ends, before relaxing and in one cell of its face, in Te, Bi at 1.7 Å", "NbB₂ ends, before relaxing and in one cell of its face, in B, Nb at 0.3 Å, B at 0.7 Å, B at 2.1 Å"], "other_endings": [], "bonding": "shortest distance across 2.42 Å (B–Te, the film's atom first); contacts within 1.17 times their covalent radii and 0.7 Å of both atoms' shortest: B–Te 1.5 per nm² at 2.42 Å, Nb–Te 7.5 per nm² at 3.03–3.11 Å", "structure": {"cell_A": [[8.786, 0.0, 0.0], [-4.393, 7.609, 0.0], [0.0, 0.0, 56.0]], "symbols": "Te Bi Te Bi Te Te Bi Te Bi Te Te Bi Te Bi Te Te Bi Te Bi Te Te Bi Te Bi Te Te Bi Te Bi Te Te Bi Te Bi Te Te Bi Te Bi Te Te Bi Te Bi Te Te Bi Te Bi Te Te Bi Te Bi Te Te Bi Te Bi Te B Nb B B Nb B B Nb B B Nb B B Nb B B Nb B B Nb B B Nb B B Nb B B Nb B B Nb B B Nb B B Nb B B Nb B B Nb B B Nb B B Nb B B Nb B B Nb B B Nb B B Nb B B Nb B B Nb B B Nb B B Nb B B Nb B B Nb B B Nb B B Nb B B Nb B", "substrate_atoms": 60, "positions_from_the_learned_potential_A": [[0.01, 0.0, 6.94], [2.2, 1.27, 8.64], [0.0, 2.54, 10.71], [0.0, 0.0, 12.74], [2.2, 1.27, 14.46], [0.0, 2.54, 17.48], [2.2, 3.8, 19.2], [2.2, 1.27, 21.23], [0.0, 2.54, 23.27], [2.2, 3.8, 24.99], [2.2, 1.27, 28.0], [-0.0, 2.54, 29.72], [0.09, 0.06, 31.79], [2.17, 1.28, 33.76], [-0.11, 2.31, 35.5], [-2.19, 3.81, 6.94], [0.01, 5.08, 8.64], [-2.19, 6.34, 10.71], [-2.2, 3.8, 12.74], [-0.0, 5.07, 14.46], [-2.2, 6.34, 17.48], [-0.0, 7.61, 19.2], [-0.0, 5.07, 21.23], [-2.2, 6.34, 23.27], [-0.0, 7.61, 24.99], [0.0, 5.07, 28.0], [-2.2, 6.34, 29.72], [6.55, 3.74, 31.96], [-0.02, 5.06, 33.78], [-2.18, 6.52, 35.55], [4.4, 0.0, 6.94], [6.6, 1.27, 8.64], [4.4, 2.54, 10.71], [4.39, 0.0, 12.74], [6.59, 1.27, 14.46], [4.39, 2.54, 17.48], [6.59, 3.8, 19.2], [6.59, 1.27, 21.23], [4.39, 2.54, 23.27], [6.59, 3.8, 24.99], [6.59, 1.27, 28.0], [4.39, 2.54, 29.72], [-0.06, 7.52, 31.76], [6.53, 1.13, 33.84], [4.63, 2.66, 35.6], [2.2, 3.81, 6.94], [4.4, 5.08, 8.64], [2.2, 6.34, 10.71], [2.2, 3.8, 12.74], [4.39, 5.07, 14.46], [2.2, 6.34, 17.48], [4.39, 7.61, 19.2], [4.39, 5.07, 21.23], [2.2, 6.34, 23.27], [4.39, 7.61, 24.99], [4.39, 5.07, 28.0], [2.2, 6.34, 29.72], [2.19, 3.89, 31.81], [4.42, 5.11, 33.84], [2.1, 6.01, 36.02], [-3.29, 5.82, 49.06], [0.7, 0.55, 48.68], [3.85, 6.02, 48.64], [3.29, 5.04, 47.04], [-3.23, 5.92, 46.68], [4.32, 3.78, 46.35], [-4.16, 7.35, 44.95], [3.38, 5.21, 44.6], [-3.12, 6.12, 44.26], [5.09, 5.12, 42.86], [-4.05, 7.56, 42.5], [3.49, 5.4, 42.16], [-2.35, 7.46, 40.76], [5.2, 5.31, 40.45], [0.44, 0.11, 40.05], [4.29, 6.75, 38.53], [-2.22, 7.6, 38.4], [5.27, 5.44, 38.07], [2.86, 7.34, 49.06], [6.85, 2.07, 48.68], [1.22, 7.54, 48.64], [0.66, 6.57, 47.04], [2.92, 7.44, 46.68], [1.68, 5.3, 46.35], [6.38, 1.27, 44.95], [0.75, 6.73, 44.6], [7.43, 0.03, 44.26], [2.45, 6.64, 42.86], [6.5, 1.47, 42.5], [0.86, 6.92, 42.16], [-0.59, 1.37, 40.75], [2.57, 6.83, 40.42], [6.6, 1.63, 40.05], [6.03, 0.68, 38.53], [-0.46, 1.59, 38.38], [2.71, 7.07, 37.99], [4.62, 1.26, 49.06], [4.21, 3.59, 48.68], [2.98, 1.45, 48.64], [2.41, 0.48, 47.04], [4.67, 1.35, 46.68], [-0.95, 6.82, 46.35], [3.74, 2.79, 44.95], [2.51, 0.64, 44.6], [4.79, 1.55, 44.26], [4.21, 0.55, 42.86], [3.86, 2.99, 42.51], [2.62, 0.83, 42.17], [5.56, 2.89, 40.76], [4.32, 0.74, 40.44], [3.95, 3.14, 40.08], [3.37, 2.15, 38.57], [5.63, 3.08, 38.39], [4.4, 0.87, 38.06], [-0.65, 4.3, 49.06], [-1.06, 6.64, 48.68], [-2.3, 4.5, 48.64], [5.93, 3.52, 47.04], [-0.6, 4.4, 46.68], [6.95, 2.26, 46.35], [-1.53, 5.83, 44.95], [6.02, 3.69, 44.6], [-0.48, 4.6, 44.26], [-1.06, 3.59, 42.86], [-1.41, 6.03, 42.51], [6.13, 3.88, 42.17], [0.29, 5.93, 40.76], [-0.95, 3.79, 40.44], [-1.32, 6.19, 40.08], [-1.89, 5.19, 38.56], [0.37, 6.1, 38.43], [-0.86, 3.95, 38.07], [1.98, 2.78, 49.06], [1.58, 5.12, 48.68], [0.34, 2.98, 48.64], [-0.22, 2.0, 47.04], [2.04, 2.87, 46.68], [0.8, 0.74, 46.35], [1.11, 4.31, 44.95], [-0.13, 2.16, 44.6], [2.15, 3.08, 44.26], [1.58, 2.07, 42.86], [1.23, 4.51, 42.51], [-0.02, 2.35, 42.16], [2.93, 4.41, 40.76], [1.69, 2.26, 40.44], [1.32, 4.67, 40.07], [0.76, 3.7, 38.55], [3.03, 4.56, 38.42], [1.78, 2.42, 38.07]], "relaxed_positions_A": [[0.01, 0.0, 6.94], [2.2, 1.27, 8.64], [0.0, 2.54, 10.71], [0.0, 0.0, 12.74], [2.2, 1.27, 14.46], [0.0, 2.54, 17.48], [2.2, 3.8, 19.2], [2.2, 1.27, 21.23], [0.0, 2.54, 23.27], [2.2, 3.8, 24.99], [2.2, 1.27, 28.0], [0.0, 2.54, 29.72], [0.08, 0.05, 31.77], [2.15, 1.26, 33.76], [-0.09, 2.37, 35.49], [-2.19, 3.81, 6.94], [0.01, 5.08, 8.64], [-2.19, 6.34, 10.71], [-2.2, 3.8, 12.74], [0.0, 5.07, 14.46], [-2.2, 6.34, 17.48], [0.0, 7.61, 19.2], [0.0, 5.07, 21.23], [-2.2, 6.34, 23.27], [0.0, 7.61, 24.99], [0.0, 5.07, 28.0], [-2.2, 6.34, 29.72], [6.51, 3.73, 31.85], [-0.02, 5.09, 33.78], [-2.21, 6.5, 35.53], [4.4, 0.0, 6.94], [6.6, 1.27, 8.64], [4.4, 2.54, 10.71], [4.39, 0.0, 12.74], [6.59, 1.27, 14.46], [4.39, 2.54, 17.48], [6.59, 3.8, 19.2], [6.59, 1.27, 21.23], [4.39, 2.54, 23.27], [6.59, 3.8, 24.99], [6.59, 1.27, 28.0], [4.39, 2.54, 29.72], [-0.03, 7.52, 31.76], [6.54, 1.18, 33.84], [4.58, 2.63, 35.58], [2.2, 3.81, 6.94], [4.4, 5.08, 8.64], [2.2, 6.34, 10.71], [2.2, 3.8, 12.74], [4.39, 5.07, 14.46], [2.2, 6.34, 17.48], [4.39, 7.61, 19.2], [4.39, 5.07, 21.23], [2.2, 6.34, 23.27], [4.39, 7.61, 24.99], [4.39, 5.07, 28.0], [2.2, 6.34, 29.72], [2.19, 3.89, 31.81], [4.41, 5.07, 33.82], [2.07, 6.13, 35.89], [-3.25, 5.88, 49.07], [0.73, 0.61, 48.69], [3.89, 6.08, 48.65], [3.33, 5.11, 47.05], [-3.2, 5.98, 46.69], [4.35, 3.84, 46.35], [-4.13, 7.41, 44.96], [3.42, 5.27, 44.61], [-3.08, 6.18, 44.26], [5.12, 5.18, 42.86], [-4.02, 7.6, 42.53], [3.52, 5.45, 42.16], [-2.33, 7.47, 40.77], [5.21, 5.32, 40.46], [0.45, 0.12, 40.06], [4.28, 6.75, 38.52], [-2.24, 7.59, 38.4], [5.26, 5.43, 38.09], [2.9, 7.4, 49.07], [6.88, 2.13, 48.69], [1.25, 7.6, 48.65], [0.69, 6.63, 47.05], [2.95, 7.5, 46.69], [1.72, 5.36, 46.35], [6.41, 1.33, 44.96], [0.78, 6.79, 44.61], [7.46, 0.09, 44.26], [2.49, 6.7, 42.86], [6.52, 1.52, 42.53], [0.89, 6.97, 42.16], [-0.58, 1.39, 40.77], [2.58, 6.85, 40.44], [6.6, 1.65, 40.06], [6.02, 0.67, 38.53], [-0.47, 1.58, 38.38], [2.68, 7.04, 38.04], [4.65, 1.32, 49.07], [4.25, 3.66, 48.69], [3.01, 1.52, 48.65], [2.45, 0.54, 47.05], [4.71, 1.41, 46.69], [-0.92, 6.88, 46.35], [3.78, 2.85, 44.96], [2.54, 0.7, 44.61], [4.82, 1.61, 44.26], [4.25, 0.61, 42.86], [3.89, 3.03, 42.53], [2.64, 0.87, 42.17], [5.57, 2.91, 40.77], [4.33, 0.75, 40.45], [3.96, 3.16, 40.07], [3.37, 2.15, 38.54], [5.62, 3.06, 38.39], [4.39, 0.86, 38.08], [-0.62, 4.36, 49.07], [-1.03, 6.7, 48.69], [-2.26, 4.56, 48.65], [5.96, 3.58, 47.05], [-0.56, 4.46, 46.69], [6.99, 2.32, 46.35], [-1.49, 5.89, 44.96], [6.05, 3.75, 44.61], [-0.45, 4.66, 44.26], [-1.03, 3.65, 42.86], [-1.39, 6.07, 42.53], [6.16, 3.92, 42.17], [0.3, 5.96, 40.77], [-0.95, 3.79, 40.45], [-1.31, 6.21, 40.08], [-1.89, 5.2, 38.52], [0.39, 6.1, 38.42], [-0.87, 3.94, 38.08], [2.02, 2.84, 49.07], [1.61, 5.18, 48.69], [0.37, 3.04, 48.65], [-0.19, 2.06, 47.05], [2.07, 2.94, 46.69], [0.84, 0.8, 46.35], [1.14, 4.37, 44.96], [-0.1, 2.22, 44.61], [2.19, 3.14, 44.26], [1.61, 2.13, 42.86], [1.25, 4.56, 42.52], [0.0, 2.4, 42.17], [2.94, 4.43, 40.76], [1.69, 2.27, 40.45], [1.32, 4.68, 40.07], [0.76, 3.7, 38.52], [3.02, 4.58, 38.42], [1.77, 2.41, 38.08]], "largest_force_eV_per_A": 0.03}, "notes_on_the_results": {"warnings": ["Spin–orbit coupling may close or invert Bi₂Te₃'s gap, so its edges may be out by a few tenths of an eV.", "The Fermi level has reached r²SCAN's own conduction band, whose carriers hold it back, so the barriers are less sure. The edges are read just behind the relaxed atoms.", "The comparison with measurements had no search of the whole zone, and took every spin–orbit shift from r²SCAN, so it doesn't test how the edges of Bi₂Te₃ are found here."], "why_null": "Values of electron_barrier_eV, hole_barrier_eV and interface_dipole_eV that aren't known to be sound are left out."}, "run_times": ["structure search with the learned potential PET-MAD and D3 (150 atoms): 165 s on 16 vCPUs (AMD EPYC).", "r²SCAN+rVV10 potentials and edges of a bulk crystal in our DFT code (5 atoms): 7 s on 16 vCPUs (AMD EPYC).", "HSE06 band edges of a bulk crystal in our DFT code (5 atoms): 10 s on 16 vCPUs (AMD EPYC).", "r²SCAN+rVV10 relaxation of a slab in our DFT code, 3 runs (60 to 150 atoms): 41 to 311 s each on 16 vCPUs (Intel Xeon).", "r²SCAN+rVV10 single point of a slab in our DFT code, 3 runs (60 to 150 atoms): 53 to 744 s each on 16 vCPUs (AMD EPYC, Intel Xeon).", "HSE06 band edges of Bi₂Te₃, at listed points and over the zone, in our DFT code (5 atoms): 14 s on 16 vCPUs (AMD EPYC).", "HSE06 band edges of Bi₂Te₃ over the zone, without and with spin–orbit coupling, each started from r²SCAN, in our DFT code (5 atoms): 174 s on 16 vCPUs (Intel Xeon)."]}